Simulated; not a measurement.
{"reaction": "Ti(CH3CH(CH3)O)4 + Si2H6 → Ti(CH3CH(CH3)O)3(SiH3) + SiH3OCH(CH3)2", "what": "Silylation in the gas: CH3CH(CH3)O on Ti changes places with SiH3 on the Si of Si2H6.", "abbreviations": {"CH3CH(CH3)O": "isopropoxide"}, "about": "One reaction of two uncharged molecules in the gas. The first is a precursor for atomic layer or chemical vapour deposition, a fragment of one or the product of its earlier exchanges, and the other a co-reactant, etchant, by-product or radical that it may meet. Such reactions run where doses overlap, and are only analogues of those on a surface. The reaction was listed by rule, so the same pair may react faster in another way, and its molecules may never have been made. Each is taken as a monomer, though some, such as BH3 and many of Al's, dimerise. Formulas show which atoms are joined, and no multiple bonds.", "method": {"program": "PySCF 2.15.1, in Gaussian basis sets with density fitting. Elements beyond Kr have scalar-relativistic core potentials, and lighter ones no relativity.", "search": "The learned potential OrbMol-v2 searched each molecule's shapes, conformers and spins. It sought the path from random guesses with the bonds half made, and by drawing the free molecules together, and followed each saddle down on both sides. Isomers of one complex are taken to interconvert freely.", "structures": "The lowest few forms of each molecule and the lowest path's saddles were relaxed in ωB97X-D3(BJ), in def2-TZVP with def2-SVP on C and H. So were that path's intermediates, and the reactants' complex and the deepest one where the potential binds them by over 34 kJ/mol, in one whole spin. That functional also gave the harmonic vibrations (by finite differences), the dipoles, the Mayer bond orders and the Hirshfeld charges, whose free atoms are spherical, spin-restricted Hartree–Fock ones.", "energies": "Single points on those structures in def2-TZVPD, with no counterpoise correction. ωB97M-V is the main method, and each molecule has the spin that is lowest in it. Open shells are unrestricted, and so is a singlet saddle, pair's complex or molecule with a partly filled d shell, where ωB97X-D3(BJ) finds that lower. Those states were tested for stability only in that functional, from which the others start. The d⁰ molecules of Cr, Ru and Os were tested too, unless a doubt says otherwise, but are taken as open shells only where all four functionals prefer that by 8 kJ/mol or more, since exact exchange favours it. Other singlet molecules are restricted and untested. r²SCAN has no exact exchange, and usually puts barriers too low. Spin–orbit coupling is left out, but for the levels of free O, OH and halogen atoms, which are from separate first-order PBE0 runs in our DFT code.", "thermal_terms": "Ideal gases at 1 bar, of rigid rotors with unscaled harmonic vibrations, each in one conformer. The entropy of modes under about 100 cm⁻¹ is damped by Grimme's formula. All the methods share these terms.", "rates": "Transition-state theory from the free reactants over each saddle, with Eckart's tunnelling. That is in series with their meeting, as hard spheres 5 Å across, and with the products' parting, by detailed balance with such a meeting (or for a single product, with its falling apart at kT/h). They're forward rates, in the limit of high pressure, with any complex in a steady state. An error of 10 kJ/mol changes one eightfold at 300 °C. The shared entropies' error can be tenfold too, and isn't in the spread."}, "known_errors": ["Against measurements on small molecules, ωB97M-V missed three of our five marks. Its reaction enthalpies are off by 7 kJ/mol on average (8%) in 27 cases with no transition metal, which passed, and by 20 (24%) in 14 with one, which missed. Its 16 rates of abstraction are off threefold on average, which passed. Its 12 other rates are off twentyfold, and their changes between like cases by 106%, which missed. The worst are its only two of transition metals: Ti(NMe2)4 with NH3 is ten million times too slow, for no known reason, and Fe(CO)4 with H2, which changes spin, 20,000 times too fast. Its 20 activation energies are off by 7 kJ/mol (42%), which missed. In that order CCSD(T), which lacks that Ti case, is off by 6%, 16%, elevenfold, eightfold and 21%. Four more cases have no calculated rate. Nearly all the rates are of silanes and germanes, and none is of Mo, W, Ru, Rh or Ir, nor of an exchange between centres, a silylation, an addition to an oxo or a transfer of O.", "In 47 random cases with a rate, most of them small, a separate search from other random starts gave one over ten times higher in 1 (2%), by 300,000 times, and over ten times lower in 2.", "DFT refines only the potential's lowest saddle for a stage, unless that fails. "], "molecules": {"Ti(CH3CH(CH3)O)4": {"spin": "singlet", "reacting_bonds": ["Ti–O 1.80 Å, order 0.97"], "dipole_D": 1.96, "symmetry_number": 1}, "Si2H6": {"spin": "singlet", "reacting_bonds": ["Si–Si 2.33 Å, order 0.95"], "charges_e": ["Si +0.20"], "dipole_D": 0.0, "symmetry_number": 6}, "Ti(CH3CH(CH3)O)3(SiH3)": {"spin": "singlet", "reacting_bonds": ["Ti–Si 2.54 Å, order 0.88"], "dipole_D": 2.16, "symmetry_number": 3}, "SiH3OCH(CH3)2": {"spin": "singlet", "reacting_bonds": ["Si–O 1.64 Å, order 1.13"], "charges_e": ["Si +0.37"], "dipole_D": 1.33, "symmetry_number": 1}}, "reaction_enthalpy_at_298_K_kJ_mol": {"ωB97M-V": 43.4, "PW6B95-D3(BJ)": 50.2, "PBE0-D3(BJ)": 54.8, "r²SCAN-D4": 59.4, "range": "16.0 kJ/mol, 31% of their mean size", "signs": "agree"}, "of_which_zero_point_kJ_mol": 1.9, "reaction_entropy_at_298_K_J_mol_K": 33.4, "ωB97M-V_reaction_free_energy_at_1_bar_kJ_mol": {"100 °C": 30.8, "200 °C": 27.5, "300 °C": 24.1, "400 °C": 20.8}, "paths": [{"whole_spin": "singlet", "tries": 200, "path": "The lowest found. A lower one may exist.", "stages": [{"saddle_between": "the reactants' complex and the products' complex, by descents on the potential, whose saddle is like this one", "imaginary_mode_cm-1": "237i", "enthalpy_over_the_free_reactants_at_298_K_kJ_mol": {"ωB97M-V": 91.7, "PW6B95-D3(BJ)": 76.4, "PBE0-D3(BJ)": 86.8, "r²SCAN-D4": 87.9, "range": "15.3 kJ/mol, 18% of their mean size", "signs": "agree"}, "of_which_zero_point_kJ_mol": 9.4, "entropy_at_298_K_J_mol_K": -206.2, "parting": ["Ti–O 2.07 Å, order 0.37", "Si–Si 2.49 Å, order 0.69"], "forming": ["Ti–Si 2.81 Å, order 0.36", "Si–O 1.80 Å, order 0.67"], "other_bonds_between_the_two": ["Ti–Si 2.73 Å, order 0.28"], "charge_on_the_first_reactants_atoms_e": 0.11, "structure_Å": "Ti 0.00 0.00 0.00; C 3.37 2.79 -0.47; H 3.90 3.56 0.13; H 4.13 2.13 -0.92; H 2.82 3.30 -1.28; C 2.40 2.01 0.41; H 2.95 1.48 1.20; C 1.35 2.91 1.03; H 0.74 3.39 0.24; H 0.68 2.34 1.69; H 1.84 3.70 1.62; O 1.77 1.01 -0.42; C -0.16 -3.79 -0.46; H 0.02 -3.90 0.62; H -0.44 -4.78 -0.87; H 0.77 -3.47 -0.94; C -1.28 -2.79 -0.71; H -1.45 -2.70 -1.80; C -2.59 -3.18 -0.03; H -3.37 -2.43 -0.23; H -2.44 -3.24 1.06; H -2.94 -4.15 -0.40; O -0.89 -1.51 -0.24; C 1.72 -0.85 3.50; H 1.63 0.10 4.07; H 2.59 -0.77 2.83; H 1.91 -1.67 4.22; C 0.46 -1.10 2.70; H 0.58 -2.04 2.13; C -0.79 -1.21 3.57; H -0.70 -2.04 4.29; H -0.95 -0.28 4.12; H -1.68 -1.40 2.94; O 0.28 -0.04 1.78; C -3.12 0.96 1.09; H -4.18 1.20 1.20; H -3.00 -0.14 1.10; H -2.57 1.37 1.95; C -2.56 1.53 -0.22; H -2.71 2.62 -0.22; C -3.23 0.93 -1.45; H -3.07 -0.16 -1.48; H -2.81 1.36 -2.37; H -4.32 1.12 -1.44; O -1.16 1.32 -0.28; Si 0.80 -0.64 -2.62; H -0.57 -0.03 -2.72; H 1.62 0.08 -3.63; H 0.69 -2.06 -3.04; Si 2.54 -0.57 -0.84; H 1.97 -1.46 0.23; H 3.07 -1.55 -1.87; H 3.86 -0.09 -0.34"}], "lowest_complexes_found": [{"what": "the products' complex", "enthalpy_over_the_free_reactants_at_298_K_kJ_mol": {"ωB97M-V": -1.2, "PW6B95-D3(BJ)": 4.8, "PBE0-D3(BJ)": 17.1, "r²SCAN-D4": 25.9, "range": "27.1 kJ/mol, 221% of their mean size", "signs": "too near zero to tell"}, "entropy_at_298_K_J_mol_K": -200.8, "parting": ["Ti–O 2.15 Å, order 0.28", "Si–Si 4.42 Å, order 0.00"], "forming": ["Ti–Si 2.56 Å, order 0.90", "Si–O 1.73 Å, order 0.80"], "other_bonds_between_the_two": ["O–Si 2.00 Å, order 0.44"], "charge_on_the_first_reactants_atoms_e": 0.18}]}], "rates": {"°C": [100, 200, 300, 400], "log10_rate_constant_cm3_per_molecule_and_s": {"ωB97M-V": [-30.0, -27.0, -25.1, -23.7], "PW6B95-D3(BJ)": [-27.8, -25.3, -23.7, -22.5], "PBE0-D3(BJ)": [-29.3, -26.5, -24.6, -23.3], "r²SCAN-D4": [-29.4, -26.6, -24.7, -23.4], "range": [2.2, 1.7, 1.4, 1.2]}, "ωB97M-V_log10_chance_per_collision": [-20.5, -17.6, -15.6, -14.3], "ωB97M-V_limited_at_300_°C_by": "a saddle", "ωB97M-V_tunnelling_factor_at_the_highest_saddle": [1.0, 1.0, 1.0, 1.0]}, "run_times": ["search over shapes, conformers and spins, with the learned potential OrbMol-v2, 2 runs (38 to 45 atoms): 150 to 238 s each on 16 vCPUs (AMD EPYC).", "ωB97X-D3(BJ) relaxations and vibrations, and single points in four functionals, in PySCF (45 atoms): 8,391 s on 32 vCPUs (Intel Xeon).", "search over shapes, conformers and spins, with the learned potential OrbMol-v2, 2 runs (8 to 15 atoms): 16 to 33 s each on 4 vCPUs (AMD EPYC, Intel Xeon).", "ωB97X-D3(BJ) relaxations and vibrations, and single points in four functionals, in PySCF (8 atoms): 60 s on 4 vCPUs (AMD EPYC).", "ωB97X-D3(BJ) relaxations and vibrations, and single points in four functionals, in PySCF (38 atoms): 6,440 s on 16 vCPUs (AMD EPYC).", "ωB97X-D3(BJ) relaxations and vibrations, and single points in four functionals, in PySCF (15 atoms): 421 s on 8 vCPUs (AMD EPYC).", "search for a reaction's path, with the learned potential OrbMol-v2 (53 atoms): 4,704 s on 16 vCPUs (AMD EPYC).", "ωB97X-D3(BJ) saddle search and vibrations, and single points in four functionals, in PySCF (53 atoms): 19,834 s on 32 vCPUs (AMD EPYC).", "ωB97X-D3(BJ) relaxation of a complex, its vibrations, and single points in four functionals, in PySCF (53 atoms): 18,887 s on 32 vCPUs (AMD EPYC).", "search for a reaction's path, with the learned potential OrbMol-v2 (53 atoms): 4,835 s on 32 vCPUs (AMD EPYC)."]}